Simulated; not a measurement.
{"series": "Interstitials diffusing along the coincidence interface of Al-terminated θ-CuAl2(001) with Ta-terminated WC-type TaN(0001)", "what_changes": "the moving element", "about": "These values are gathered from the members' own records, and the series may have further members that aren't given here. A pair of members is compared in the methods that have both. The methods disagree on it if two put it in opposite orders, each by more than any stated margin, and it's otherwise too close to tell if one is within that margin. Signs are counted likewise. A percentage is null where the mean size is within the margin. Agreement between methods doesn't show that they're right.", "quantities": [{"quantity": "migration barrier in the easiest direction, in eV", "methods_and_checks": ["r²SCAN forms and saddles in the DFT code, from a learned potential's search, with the other methods as single points on those structures, scaled to their own lattices. They're at 0 K, with one defect in a small periodic cell. Each migration barrier counts from the lowest state in its own cell, so an interface that binds the mover can have a higher one than the crystal and still carry more. A migration barrier leaves out the cost of forming the defect. Antisites weren't sought beside a guest, while one of the host's own defects stands for any small group that was found with that atom less or more. Guests weren't tried inside the liner or cap. This sort missed its lab check, of activation energies along wires' interfaces. Differences between liners or caps were off by 0.39 eV, or 128% of their measured size. Real liners and caps are often amorphous, and ours are crystals. Unlike atoms of the wire have changed places beside the clean interface, so some may lie on the other element's sites. Sites here are named by their atoms in the clean cell. So a guest or vacancy in such an atom's place is really on the other sublattice, and its binding includes that antisite's removal, while the other element in its place restores the crystal's order."], "members": [{"member": "H as an interstitial", "r²SCAN": 0.67, "PBEsol": 0.68, "RPBE": 0.61}, {"member": "C as an interstitial", "note": "For C as an interstitial, at the interface: its lowest form also has Al of the clean cell over 0.7 Å from any site, as when the guest pushes an atom aside or takes its place, or the other material flexes.", "r²SCAN": 1.35, "PBEsol": 1.21, "RPBE": 1.12}, {"member": "N as an interstitial", "note": "For N as an interstitial, at the interface: in this narrow cell it can travel through its periodic image, by a closed row of displaced atoms or by leaving a part of itself behind, which is no lone defect's route. Such forms, and the hops whose proposed paths do so, were set aside. For N as an interstitial, at the interface: its lowest form also has Al of the clean cell over 0.7 Å from any site, as when the guest pushes an atom aside or takes its place, or the other material flexes. Its routes don't pass that form, so its barriers assume equilibrium between the forms, and leaving it may take more.", "r²SCAN": 2.05, "PBEsol": 1.82, "RPBE": 1.82}, {"member": "O as an interstitial", "r²SCAN": 1.98, "PBEsol": 1.79, "RPBE": 1.71}, {"member": "the Al interstitial", "note": "At the interface its lowest form is Al on Cu and what that has displaced, which in r²SCAN is 0.27 eV under the lowest listed one with no antisite. In the perfect crystal its lowest form is Al on Cu and what that has displaced, which in r²SCAN is 0.69 eV under the lowest listed one with no antisite. For the Al interstitial, at the interface: in this narrow cell it can travel through its periodic image, by a closed row of displaced atoms or by leaving a part of itself behind, which is no lone defect's route. Such forms, and the hops whose proposed paths do so, were set aside. For the Al interstitial, at the interface: its lowest form has an atom on another element's site, and might come apart.", "r²SCAN": 1.01, "PBEsol": 0.94, "RPBE": 0.79}, {"member": "the Cu interstitial", "note": "For the Cu interstitial, at the interface: its route along [010] passes a form with an atom on another element's site, and such routes weren't sought systematically. For the Cu interstitial, at the interface: its highest hop along [010] moves 5 atoms at once, by 8.9 Å in all, in a cell only 8.5 Å wide, so its barrier may depend on that width.", "r²SCAN": 1.0, "PBEsol": 0.96, "RPBE": 0.84}], "agreement": {"margin": 0.05, "all methods": {"on_each_member's_sign": {"agree": 6, "disagree": 0}, "on_each_pair's_order": {"agree": 13, "disagree": 0, "too_close_to_tell": 2}}, "PBEsol against r²SCAN": {"on_each_member's_sign": {"agree": 6, "disagree": 0}, "on_each_pair's_order": {"agree": 13, "disagree": 0, "too_close_to_tell": 2}, "mean_difference": -0.11, "mean_absolute_difference_as_percent_of_the_mean_size": 8.4, "mean_absolute_difference_in_changes_between_members_as_percent_of_their_mean_size": 16.9}, "RPBE against r²SCAN": {"on_each_member's_sign": {"agree": 6, "disagree": 0}, "on_each_pair's_order": {"agree": 14, "disagree": 0, "too_close_to_tell": 1}, "mean_difference": -0.195, "mean_absolute_difference_as_percent_of_the_mean_size": 14.5, "mean_absolute_difference_in_changes_between_members_as_percent_of_their_mean_size": 12.5}}}, {"quantity": "segregation energy of the lowest state, in eV (negative where it's bound)", "methods_and_checks": ["r²SCAN forms and saddles in the DFT code, from a learned potential's search, with the other methods as single points on those structures, scaled to their own lattices. They're at 0 K, with one defect in a small periodic cell. Each migration barrier counts from the lowest state in its own cell, so an interface that binds the mover can have a higher one than the crystal and still carry more. A migration barrier leaves out the cost of forming the defect. Antisites weren't sought beside a guest, while one of the host's own defects stands for any small group that was found with that atom less or more. Guests weren't tried inside the liner or cap. This sort missed its lab check, of activation energies along wires' interfaces. Differences between liners or caps were off by 0.39 eV, or 128% of their measured size. Real liners and caps are often amorphous, and ours are crystals. Unlike atoms of the wire have changed places beside the clean interface, so some may lie on the other element's sites. Sites here are named by their atoms in the clean cell. So a guest or vacancy in such an atom's place is really on the other sublattice, and its binding includes that antisite's removal, while the other element in its place restores the crystal's order."], "members": [{"member": "H as an interstitial", "r²SCAN": -0.35, "PBEsol": -0.48, "RPBE": -0.29}, {"member": "C as an interstitial", "note": "For C as an interstitial, at the interface: its lowest form also has Al of the clean cell over 0.7 Å from any site, as when the guest pushes an atom aside or takes its place, or the other material flexes. ", "r²SCAN": -0.5, "PBEsol": -0.5, "RPBE": -0.42}, {"member": "N as an interstitial", "note": "For N as an interstitial, at the interface: in this narrow cell it can travel through its periodic image, by a closed row of displaced atoms or by leaving a part of itself behind, which is no lone defect's route. Such forms, and the hops whose proposed paths do so, were set aside. For N as an interstitial, at the interface: its lowest form also has Al of the clean cell over 0.7 Å from any site, as when the guest pushes an atom aside or takes its place, or the other material flexes. Its routes don't pass that form, so its barriers assume equilibrium between the forms, and leaving it may take more.", "r²SCAN": -0.45, "PBEsol": -0.46, "RPBE": -0.48}, {"member": "O as an interstitial", "r²SCAN": -0.76, "PBEsol": -0.69, "RPBE": -0.75}, {"member": "the Al interstitial", "note": "At the interface its lowest form is Al on Cu and what that has displaced, which in r²SCAN is 0.27 eV under the lowest listed one with no antisite. In the perfect crystal its lowest form is Al on Cu and what that has displaced, which in r²SCAN is 0.69 eV under the lowest listed one with no antisite. For the Al interstitial, at the interface: in this narrow cell it can travel through its periodic image, by a closed row of displaced atoms or by leaving a part of itself behind, which is no lone defect's route. Such forms, and the hops whose proposed paths do so, were set aside. For the Al interstitial, at the interface: its lowest form has an atom on another element's site, and might come apart. For the Al interstitial, in the perfect crystal: its lowest form has an atom on another element's site, and might come apart.", "r²SCAN": -1.31, "PBEsol": -1.39, "RPBE": -1.24}, {"member": "the Cu interstitial", "note": "For the Cu interstitial, at the interface: its route along [010] passes a form with an atom on another element's site, and such routes weren't sought systematically. For the Cu interstitial, at the interface: its highest hop along [010] moves 5 atoms at once, by 8.9 Å in all, in a cell only 8.5 Å wide, so its barrier may depend on that width.", "r²SCAN": -1.45, "PBEsol": -1.48, "RPBE": -1.32}], "agreement": {"margin": 0.05, "all methods": {"on_each_member's_sign": {"agree": 6, "disagree": 0}, "on_each_pair's_order": {"agree": 12, "disagree": 0, "too_close_to_tell": 3}}, "PBEsol against r²SCAN": {"on_each_member's_sign": {"agree": 6, "disagree": 0}, "on_each_pair's_order": {"agree": 12, "disagree": 0, "too_close_to_tell": 3}, "mean_difference": -0.03, "mean_absolute_difference_as_percent_of_the_mean_size": 6.6, "mean_absolute_difference_in_changes_between_members_as_percent_of_their_mean_size": 15.1}, "RPBE against r²SCAN": {"on_each_member's_sign": {"agree": 6, "disagree": 0}, "on_each_pair's_order": {"agree": 14, "disagree": 0, "too_close_to_tell": 1}, "mean_difference": 0.0533, "mean_absolute_difference_as_percent_of_the_mean_size": 7.9, "mean_absolute_difference_in_changes_between_members_as_percent_of_their_mean_size": 12.2}}}, {"quantity": "migration barrier in the easiest direction less the perfect crystal's, in eV", "methods_and_checks": ["r²SCAN forms and saddles in the DFT code, from a learned potential's search, with the other methods as single points on those structures, scaled to their own lattices. They're at 0 K, with one defect in a small periodic cell. Each migration barrier counts from the lowest state in its own cell, so an interface that binds the mover can have a higher one than the crystal and still carry more. A migration barrier leaves out the cost of forming the defect. Antisites weren't sought beside a guest, while one of the host's own defects stands for any small group that was found with that atom less or more. Guests weren't tried inside the liner or cap. This sort missed its lab check, of activation energies along wires' interfaces. Differences between liners or caps were off by 0.39 eV, or 128% of their measured size. Real liners and caps are often amorphous, and ours are crystals. Unlike atoms of the wire have changed places beside the clean interface, so some may lie on the other element's sites. Sites here are named by their atoms in the clean cell. So a guest or vacancy in such an atom's place is really on the other sublattice, and its binding includes that antisite's removal, while the other element in its place restores the crystal's order."], "members": [{"member": "H as an interstitial", "r²SCAN": 0.57, "PBEsol": 0.67, "RPBE": 0.49}, {"member": "C as an interstitial", "note": "For C as an interstitial, at the interface: its lowest form also has Al of the clean cell over 0.7 Å from any site, as when the guest pushes an atom aside or takes its place, or the other material flexes. ", "r²SCAN": 0.5, "PBEsol": 0.5, "RPBE": 0.34}, {"member": "N as an interstitial", "note": "For N as an interstitial, at the interface: in this narrow cell it can travel through its periodic image, by a closed row of displaced atoms or by leaving a part of itself behind, which is no lone defect's route. Such forms, and the hops whose proposed paths do so, were set aside. For N as an interstitial, at the interface: its lowest form also has Al of the clean cell over 0.7 Å from any site, as when the guest pushes an atom aside or takes its place, or the other material flexes. Its routes don't pass that form, so its barriers assume equilibrium between the forms, and leaving it may take more.", "r²SCAN": 0.28, "PBEsol": 0.27, "RPBE": 0.32}, {"member": "O as an interstitial", "r²SCAN": 0.62, "PBEsol": 0.61, "RPBE": 0.64}, {"member": "the Al interstitial", "note": "At the interface its lowest form is Al on Cu and what that has displaced, which in r²SCAN is 0.27 eV under the lowest listed one with no antisite. In the perfect crystal its lowest form is Al on Cu and what that has displaced, which in r²SCAN is 0.69 eV under the lowest listed one with no antisite. For the Al interstitial, at the interface: in this narrow cell it can travel through its periodic image, by a closed row of displaced atoms or by leaving a part of itself behind, which is no lone defect's route. Such forms, and the hops whose proposed paths do so, were set aside. For the Al interstitial, at the interface: its lowest form has an atom on another element's site, and might come apart. For the Al interstitial, in the perfect crystal: its lowest form has an atom on another element's site, and might come apart.", "r²SCAN": 0.12, "PBEsol": 0.07, "RPBE": 0.07}, {"member": "the Cu interstitial", "note": "For the Cu interstitial, at the interface: its route along [010] passes a form with an atom on another element's site, and such routes weren't sought systematically. For the Cu interstitial, at the interface: its highest hop along [010] moves 5 atoms at once, by 8.9 Å in all, in a cell only 8.5 Å wide, so its barrier may depend on that width.", "r²SCAN": 0.26, "PBEsol": 0.29, "RPBE": 0.24}], "agreement": {"margin": 0.05, "all methods": {"on_each_member's_sign": {"agree": 6, "disagree": 0}, "on_each_pair's_order": {"agree": 12, "disagree": 1, "too_close_to_tell": 2}}, "PBEsol against r²SCAN": {"on_each_member's_sign": {"agree": 6, "disagree": 0}, "on_each_pair's_order": {"agree": 13, "disagree": 0, "too_close_to_tell": 2}, "mean_difference": 0.01, "mean_absolute_difference_as_percent_of_the_mean_size": 8.5, "mean_absolute_difference_in_changes_between_members_as_percent_of_their_mean_size": 24.1}, "RPBE against r²SCAN": {"on_each_member's_sign": {"agree": 6, "disagree": 0}, "on_each_pair's_order": {"agree": 12, "disagree": 0, "too_close_to_tell": 3}, "mean_difference": -0.0417, "mean_absolute_difference_as_percent_of_the_mean_size": 15.7, "mean_absolute_difference_in_changes_between_members_as_percent_of_their_mean_size": 36.4}}}, {"quantity": "activation energy of that mover's dilute flux in the easiest direction less the perfect crystal's, in eV (with the segregation energy counted)", "methods_and_checks": ["r²SCAN forms and saddles in the DFT code, from a learned potential's search, with the other methods as single points on those structures, scaled to their own lattices. They're at 0 K, with one defect in a small periodic cell. Each migration barrier counts from the lowest state in its own cell, so an interface that binds the mover can have a higher one than the crystal and still carry more. A migration barrier leaves out the cost of forming the defect. Antisites weren't sought beside a guest, while one of the host's own defects stands for any small group that was found with that atom less or more. Guests weren't tried inside the liner or cap. This sort missed its lab check, of activation energies along wires' interfaces. Differences between liners or caps were off by 0.39 eV, or 128% of their measured size. Real liners and caps are often amorphous, and ours are crystals. Unlike atoms of the wire have changed places beside the clean interface, so some may lie on the other element's sites. Sites here are named by their atoms in the clean cell. So a guest or vacancy in such an atom's place is really on the other sublattice, and its binding includes that antisite's removal, while the other element in its place restores the crystal's order."], "members": [{"member": "H as an interstitial", "r²SCAN": 0.22, "PBEsol": 0.19, "RPBE": 0.2}, {"member": "C as an interstitial", "note": "For C as an interstitial, at the interface: its lowest form also has Al of the clean cell over 0.7 Å from any site, as when the guest pushes an atom aside or takes its place, or the other material flexes. ", "r²SCAN": -0.01, "PBEsol": -0.01, "RPBE": -0.08}, {"member": "N as an interstitial", "note": "For N as an interstitial, at the interface: in this narrow cell it can travel through its periodic image, by a closed row of displaced atoms or by leaving a part of itself behind, which is no lone defect's route. Such forms, and the hops whose proposed paths do so, were set aside. For N as an interstitial, at the interface: its lowest form also has Al of the clean cell over 0.7 Å from any site, as when the guest pushes an atom aside or takes its place, or the other material flexes. Its routes don't pass that form, so its barriers assume equilibrium between the forms, and leaving it may take more.", "r²SCAN": -0.17, "PBEsol": -0.19, "RPBE": -0.16}, {"member": "O as an interstitial", "r²SCAN": -0.15, "PBEsol": -0.08, "RPBE": -0.11}, {"member": "the Al interstitial", "note": "At the interface its lowest form is Al on Cu and what that has displaced, which in r²SCAN is 0.27 eV under the lowest listed one with no antisite. In the perfect crystal its lowest form is Al on Cu and what that has displaced, which in r²SCAN is 0.69 eV under the lowest listed one with no antisite. For the Al interstitial, at the interface: in this narrow cell it can travel through its periodic image, by a closed row of displaced atoms or by leaving a part of itself behind, which is no lone defect's route. Such forms, and the hops whose proposed paths do so, were set aside. For the Al interstitial, at the interface: its lowest form has an atom on another element's site, and might come apart. For the Al interstitial, in the perfect crystal: its lowest form has an atom on another element's site, and might come apart.", "r²SCAN": -1.19, "PBEsol": -1.32, "RPBE": -1.18}, {"member": "the Cu interstitial", "note": "For the Cu interstitial, at the interface: its route along [010] passes a form with an atom on another element's site, and such routes weren't sought systematically. For the Cu interstitial, at the interface: its highest hop along [010] moves 5 atoms at once, by 8.9 Å in all, in a cell only 8.5 Å wide, so its barrier may depend on that width.", "r²SCAN": -1.19, "PBEsol": -1.19, "RPBE": -1.08}], "agreement": {"margin": 0.05, "all methods": {"on_each_member's_sign": {"agree": 5, "disagree": 0, "too_close_to_tell": 1}, "on_each_pair's_order": {"agree": 12, "disagree": 0, "too_close_to_tell": 3}}, "PBEsol against r²SCAN": {"on_each_member's_sign": {"agree": 5, "disagree": 0, "too_close_to_tell": 1}, "on_each_pair's_order": {"agree": 13, "disagree": 0, "too_close_to_tell": 2}, "mean_difference": -0.0183, "mean_absolute_difference_as_percent_of_the_mean_size": 8.5, "mean_absolute_difference_in_changes_between_members_as_percent_of_their_mean_size": 10.5}, "RPBE against r²SCAN": {"on_each_member's_sign": {"agree": 5, "disagree": 0, "too_close_to_tell": 1}, "on_each_pair's_order": {"agree": 12, "disagree": 0, "too_close_to_tell": 3}, "mean_difference": 0.0133, "mean_absolute_difference_as_percent_of_the_mean_size": 8.9, "mean_absolute_difference_in_changes_between_members_as_percent_of_their_mean_size": 10.2}}}]}